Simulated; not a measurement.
{"formula": "YSiBO5", "space_group": "P3_1", "property": "orbital make-up of the electronic states", "method": {"name": "r²SCAN, with Löwdin's projections of the states", "program": "our DFT code", "known_error": "In our tests on 61 crystals, our DFT code and VASP agreed within 0.05 eV on a centre and 1 point on a share nine times in ten, but another choice of orbitals often changes a share by 10 to 60% of itself, and typically moves a centre by 0.1 eV, or by 0.3 for an early metal's d and 0.7 for a metal's p."}, "notes": ["Our DFT code projects the states on free atoms' orbitals, made orthogonal by Löwdin's method, and our own script averages over energy, so counts and shares are approximate.", "A shell's centre is the mean energy of the middle 80% of its filled states, over all its element's atoms, and its marks are the means around their 10% and 90% points. Its count includes its share of the bonds, so a formally empty shell has one too.", "What a shell has below the lowest energy that is counted, as in the 2s bands of N, O and F, is left out, so its count can be short.", "Energies are from the valence-band top, and states are counted down to −12 eV. A shell may have gaps between its marks, so its centre is a mean and needn't be a level. Weight in a distant band can pull a mark far out, and the centre too.", "The shares of the highest filled and the lowest empty state are means over any states that are degenerate with them. Those within 0.3 eV can differ, since a flatter band nearby can outweigh that state.", "The rest of the states lies in shells that aren't named, such as most elements' outer s, or in no orbital, as between the atoms. At the lowest empty state it is so large that the named shells are a poor description. Most metals' empty p shells aren't projected on, so their neighbours' counts and shares take in part of that weight.", "The d shell of Y is wide enough to take in part of the neighbours' states, so its weight in the filled states can be too high.", "The remaining notes are on the crystal's structure and ground state.", "The gap in r²SCAN is typically 20 to 30% too narrow, by our tests."], "caution": "The crystal's structure or ground state is in some doubt; see the notes after the results.", "values": {"filled_shells": {"Y 4d": {"electrons_per_atom": 1.1, "centre_eV": -3.18, "lower_mark_eV": -5.8, "upper_mark_eV": -1.4}, "Si 3p": {"electrons_per_atom": 0.9, "centre_eV": -4.47, "lower_mark_eV": -7.3, "upper_mark_eV": -2.1}, "B 2p": {"electrons_per_atom": 1.0, "centre_eV": -6.06, "lower_mark_eV": -7.9, "upper_mark_eV": -3.1}, "O 2p": {"electrons_per_atom": 5.0, "centre_eV": -3.1, "lower_mark_eV": -6.9, "upper_mark_eV": -0.9}}, "shares_within_0.3_eV_of_the_valence_band_top_percent": {"O 2p": 97, "B 2p": 1, "Y 4d": 1, "the rest": 2}, "shares_within_0.3_eV_of_the_conduction_band_bottom_percent": {"Y 4d": 85, "O 2p": 5, "Si 3p": 1, "B 2p": 1, "the rest": 8}, "shares_of_the_highest_filled_state_percent": {"O 2p": 97, "Y 4d": 1, "the rest": 1}, "shares_of_the_lowest_empty_state_percent": {"Y 4d": 18, "O 2p": 2, "Si 3p": 2, "the rest": 78}}, "structure": {"cell": {"a": 6.661, "c": 6.535}, "sites": [["Y", "3a", 0.0011, 0.4217, 0], ["Si", "3a", 0.001, 0.4265, 0.4972], ["B", "3a", 0.1183, 0.1005, 0.3655], ["O", "3a", 0.0749, 0.0149, 0.5719], ["O", "3a", 0.1424, 0.3376, 0.3482], ["O", "3a", 0.1501, 0.613, 0.67], ["O", "3a", 0.359, 0.1615, 0.3066], ["O", "3a", 0.5189, 0.3803, 0.6622]], "relaxed_in": "r²SCAN", "starting_structure": "a guess, made by putting other elements into another crystal's structure, and relaxing or resizing it with learned potentials"}, "ground_state": {"method": "r²SCAN", "program": "our DFT code", "energy_above_hull_meV_per_atom": 18, "magnetic_order": "none"}, "notes_on_the_results": {"notes": ["The remaining notes are on the crystal's structure and ground state.", "Learned potentials relaxed some other structures of this formula and put them higher, and DFT didn't calculate them, so one may still be lower."]}, "run_times": {"this_property": ["Our DFT code, r²SCAN single point with density of states (24 atoms, 100 k-points, 900-point k-mesh for the density of states): 49 s on 16 vCPUs (AMD EPYC)."]}}